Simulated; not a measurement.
{"formula": "Rb5Tc2O6", "space_group": "C2/c", "property": "Bader charges", "method": {"name": "r²SCAN, with Bader's analysis of the density", "program": "our DFT code", "known_error": "In our tests on over 100 crystals, our DFT code's and VASP's mean charges of an element differed by 0.01 e in the median, and by about 0.3 e at most, in perchlorates, where our DFT code's match a calculation with all the electrons."}, "notes": ["A Bader charge is not an oxidation state: in a salt it's usually smaller, and in an alloy it also counts how the atoms share the space.", "Our own script averages the atoms' charges, and gives any maximum of the density on a bond between two like atoms of a non-metal or metalloid to those atoms.", "The remaining notes are on the crystal's structure and ground state.", "r²SCAN can choose the wrong magnetic order, or give one to a crystal that really has none."], "caution": "The crystal's structure or ground state is in some doubt; see the notes after the results.", "values": {"mean_charges_e": {"Rb": 0.84, "Tc": 1.44, "O": -1.18}, "mean_basin_volumes_Å3": {"Rb": 26.7, "Tc": 15.5, "O": 18.3}}, "structure": {"cell": {"a": 11.343, "b": 7.611, "c": 13.314, "beta": 106.18}, "sites": [["Rb", "4e", 0, 0.0999, 0.25], ["Rb", "8f", 0.0668, 0.2511, 0.0021], ["Rb", "8f", 0.1566, 0.4039, 0.723], ["Tc", "8f", 0.2436, 0.389, 0.4682], ["O", "8f", 0.0828, 0.416, 0.3873], ["O", "8f", 0.1539, 0.0674, 0.6162], ["O", "8f", 0.2123, 0.0277, 0.9133]], "relaxed_in": "r²SCAN", "starting_structure": "a guess, made by putting other elements into another crystal's structure, and relaxing or resizing it with learned potentials"}, "ground_state": {"method": "r²SCAN", "program": "our DFT code", "energy_above_hull_meV_per_atom": 0, "magnetic_order": "ferromagnetic", "kind_of_order_is_decided_in_this_method": false}, "notes_on_the_results": {"notes": ["The remaining notes are on the crystal's structure and ground state.", "The crystal's relaxation began in space group P1 with 26 atoms in the primitive cell, and ended within 0.03 Å of the higher symmetry of space group C2/c.", "The magnetic order is undecided, since the lowest states are too close to rank with confidence.", "The gap depends on the order: in r²SCAN and on the same k-points, another state, with opposed spins and no net moment, has a gap that is 0.13 eV wider.", "In r²SCAN, a gap as narrow as this crystal's is often half the real one, or less."]}, "run_times": {"this_property": ["Our DFT code, r²SCAN single point with Bader charges (26 atoms, 96 k-points, spin-polarised): 2.8 min on 16 vCPUs (Intel Xeon)."]}}